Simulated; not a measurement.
{"material": "amorphous Si₇₅Sc₂₅ oxide", "family": "silicate, aluminate and oxynitride glasses", "design": {"Al": 0, "Mg": 0, "Sr": 0, "La": 0, "Y": 0, "Sc": 25, "Ta": 0, "Ti": 0, "nitrogen": 0}, "nominal_atomic_percent": {"Si": 26.09, "Sc": 8.7, "O": 65.22}, "method": "One small cell of this glass, which a learned potential quenched from the melt. r²SCAN in the DFT code relaxed the atoms without spin, in a cell whose volume the potential had set, and HSE06 was run on the result. A gap lies between a cell's highest filled and lowest empty levels at Γ, so tail and defect states count. The formation energy is from the elements' crystals and O₂ and N₂ molecules, with no correction. The quench is many orders of magnitude faster than any real melt's, and the glass has no hydrogen or pores, so a deposited film may be denser or lighter. This composition may crystallise or unmix when it is really melted.", "check_against_measurements": "None of these values has been checked against measurements.", "atoms_in_the_cell": {"O": 51, "Sc": 6, "Si": 21}, "shows_crystalline_order": false, "formation_energy_ev_per_atom": -3.066, "r2scan_gap_ev": 4.525, "hse06_gap_ev": 5.932, "relaxation": {"converged": true, "steps": 7, "energy_change_ev": -0.1, "largest_force_left_ev_per_angstrom": 0.037}, "structure_from_the_learned_potential": {"cubic_cell_side_angstrom": 10.445, "positions_angstrom": {"O": [[2.011, 0.71, 10.24], [1.773, 1.368, 7.691], [2.759, 9.36, 8.424], [8.564, 10.306, 2.157], [7.252, 8.986, 6.141], [3.788, 2.442, 4.861], [10.418, 8.12, 0.348], [7.791, 0.586, 4.617], [0.853, 6.498, 6.956], [9.879, 2.722, 7.26], [0.585, 5.557, 0.054], [9.914, 6.346, 2.315], [8.896, 6.775, 6.029], [10.115, 3.788, 1.75], [4.254, 8.603, 2.168], [5.589, 9.668, 4.214], [10.212, 0.708, 4.132], [1.965, 3.283, 0.367], [6.582, 8.873, 1.036], [2.927, 9.924, 4.192], [9.348, 7.794, 8.41], [5.82, 3.718, 0.756], [7.733, 5.175, 1.671], [2.799, 6.583, 8.626], [1.005, 2.625, 5.447], [1.694, 4.102, 7.713], [6.57, 5.484, 7.034], [6.495, 5.567, 9.64], [6.707, 1.116, 0.829], [4.026, 7.466, 4.342], [0.255, 9.946, 8.776], [5.133, 3.598, 8.024], [8.471, 9.799, 10.048], [8.904, 8.668, 4.172], [1.957, 6.976, 1.806], [5.475, 2.403, 2.886], [7.614, 3.446, 8.633], [5.806, 0.795, 6.416], [6.807, 6.854, 4.641], [3.288, 5.556, 6.221], [8.945, 4.307, 3.944], [4.169, 1.736, 0.661], [4.672, 7.9, 7.326], [5.392, 6.437, 1.365], [9.345, 5.193, 8.027], [3.615, 4.412, 2.904], [4.443, 8.146, 10.003], [5.523, 4.341, 4.712], [10.03, 3.234, 9.711], [7.55, 3.053, 5.852], [2.11, 1.581, 2.338]], "Sc": [[7.44, 4.944, 5.222], [5.45, 2.702, 6.285], [3.53, 6.349, 2.69], [9.261, 2.401, 5.101], [2.042, 1.261, 4.206], [4.966, 6.544, 5.968]], "Si": [[9.768, 6.613, 7.411], [4.514, 3.419, 3.773], [1.743, 0.121, 8.779], [5.569, 2.204, 1.273], [6.524, 10.262, 5.409], [9.163, 4.912, 2.44], [7.956, 7.849, 5.216], [8.95, 10.234, 3.71], [5.205, 8.079, 0.949], [1.122, 2.723, 7.058], [7.565, 10.171, 0.893], [0.523, 6.801, 1.134], [9.732, 8.908, 9.541], [0.518, 3.965, 0.368], [3.669, 7.999, 8.562], [2.556, 1.823, 0.833], [6.393, 5.208, 0.767], [6.393, 4.534, 8.357], [2.205, 5.659, 7.383], [4.16, 9.012, 3.794], [9.178, 3.657, 8.433]]}}, "structure_relaxed_by_dft": {"cubic_cell_side_angstrom": 10.445, "positions_angstrom": {"O": [[1.928, 0.697, 10.32], [1.767, 1.385, 7.763], [2.746, 9.376, 8.485], [8.56, 10.344, 2.136], [7.265, 8.978, 6.1], [3.791, 2.421, 4.858], [10.409, 8.138, 0.391], [7.806, 0.603, 4.614], [0.898, 6.535, 6.995], [9.88, 2.699, 7.259], [0.547, 5.57, 0.068], [9.88, 6.325, 2.326], [8.964, 6.845, 6.01], [10.101, 3.773, 1.741], [4.235, 8.59, 2.154], [5.619, 9.646, 4.179], [10.222, 0.734, 4.092], [1.946, 3.295, 0.367], [6.591, 8.873, 1.072], [2.967, 9.927, 4.187], [9.356, 7.757, 8.46], [5.785, 3.712, 0.722], [7.718, 5.13, 1.65], [2.806, 6.6, 8.672], [1.025, 2.573, 5.475], [1.705, 4.112, 7.697], [6.554, 5.497, 7.02], [6.465, 5.582, 9.628], [6.677, 1.106, 0.8], [4.045, 7.457, 4.326], [0.237, 9.935, 8.791], [5.143, 3.588, 8.017], [8.45, 9.787, 10.04], [8.923, 8.694, 4.125], [1.932, 6.955, 1.832], [5.421, 2.363, 2.843], [7.61, 3.473, 8.64], [5.789, 0.763, 6.388], [6.872, 6.84, 4.612], [3.343, 5.581, 6.284], [8.913, 4.281, 3.935], [4.144, 1.74, 0.583], [4.642, 7.943, 7.341], [5.392, 6.432, 1.372], [9.345, 5.182, 7.928], [3.638, 4.427, 2.914], [4.482, 8.158, 10.002], [5.544, 4.263, 4.721], [10.027, 3.262, 9.686], [7.578, 3.038, 5.886], [2.177, 1.647, 2.365]], "Sc": [[7.405, 4.915, 5.217], [5.466, 2.672, 6.295], [3.528, 6.344, 2.689], [9.271, 2.396, 5.113], [2.069, 1.229, 4.207], [4.981, 6.609, 6.0]], "Si": [[9.793, 6.629, 7.396], [4.511, 3.392, 3.769], [1.718, 0.128, 8.834], [5.536, 2.196, 1.234], [6.533, 10.257, 5.386], [9.142, 4.883, 2.437], [7.995, 7.858, 5.175], [8.958, 10.26, 3.691], [5.213, 8.078, 0.961], [1.125, 2.721, 7.08], [7.553, 10.176, 0.886], [0.495, 6.801, 1.159], [9.725, 8.893, 9.562], [0.494, 3.974, 0.36], [3.658, 8.02, 8.594], [2.547, 1.844, 0.833], [6.377, 5.197, 0.75], [6.384, 4.547, 8.343], [2.234, 5.677, 7.417], [4.181, 9.001, 3.782], [9.17, 3.661, 8.399]]}}, "run_times": ["a learned potential's quench at 7 K/ps in LAMMPS, 4 melts to a run, 4 runs (397 to 402 atoms): 2,736 to 2,827 s each on 4 vCPUs (Intel Xeon).", "a learned potential's quench of 6 small cells in LAMMPS (78 atoms): 207 s on 4 vCPUs (AMD EPYC).", "r²SCAN relaxation, 6 runs (78 to 83 atoms): 25 to 182 s each on 16 vCPUs (AMD EPYC, Intel Xeon).", "r²SCAN single point, 6 runs (78 to 83 atoms): 8 to 9 s each on 16 vCPUs (AMD EPYC, Intel Xeon).", "HSE06 single point, 6 runs (78 to 83 atoms): 13 to 22 s each on 16 vCPUs (AMD EPYC, Intel Xeon)."]}